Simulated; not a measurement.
{"material": "P4/nmm ZrSiSe(001) on Fm-3m HfO₂(111)", "family": "metals on semiconductors and insulators", "design": {"substrate": "HfO2 Fm-3m", "film": "ZrSiSe", "fit": 1}, "method": "One abrupt interface between two stoichiometric slabs in vacuum, at 0 K, with the film strained to the substrate. Indices are on the axes of each space group's standard setting. Each crystal was relaxed beforehand in r²SCAN+rVV10 in VASP. The learned potential PET-MAD ranked its faces and endings, and with D3 chose the arrangement, and but for magnetic metals and some other magnets set the film's thinning and inner displacements and each slab's far face, which DFT holds as they are. r²SCAN+rVV10 in our DFT code (PAW, 480 eV, dipole correction) relaxed up to 6 Å on each side of the interface, and the same atoms of each slab alone, for up to three pairs of endings. The values are those of the pair with the highest work of separation less the cost of its two cuts, which is the potential's less what the bare slabs gain in DFT. Band edges are those of the unstrained bulk crystals in HSE06, plus any spin–orbit shift from r²SCAN in VASP, lined up by the atoms' potentials in each slab's middle, and followed to the interface along any field there.", "check_against_measurements": {"summary": "The barriers were compared with published measurements on 249 pairs, whatever face was measured and with a pair's two barriers related by its measured gap, and were 0.45 eV off for electrons and 0.53 for holes (root mean square), with the largest misses on wide gaps. Their differences between two substrates under one metal beat predicting none, though for electrons only narrowly without the gaps of over 5 eV, but those between two metals on one substrate didn't: they were 0.44 eV off against 0.38, though 70% of those measured at 0.2 eV or more had the right sign. The works were compared with those of 62 pairs, mostly from liquid drops on ceramics or glass and then raised by 28% (the median by which the solid metals' calculated surface energies exceed their liquids' measured surface tensions), and were 0.76 J/m² too high on average, most of all on nitrides, SiC and diamond, and their differences were worse than predicting none (1.04 against 0.54 J/m²). The dipole is unchecked. Where two metals' barriers were calculated to differ by 0.65 eV or more, the measured difference was typically a third of that, so a ranking of metals is the calculation's, and may not hold in real contacts. The 25 electron barriers that were calculated at 0.6 eV or less, with 1.5 eV or more for holes, were 0.5 eV too low on average. About a fifth of the library was added after this comparison: most of its magnets, ordered alloys and semimetals, every crystal of over 24 atoms, and those with Pr, Nd or a noble gas. Eleven electron barriers with those metals, seven of them Cr's, were then 0.77 eV off, or 0.43 without Cr on BN, which was 2.2 eV too low. Three more were stopped unfinished.", "properties": {"electron barrier": {"bar": "missed, with an error in a change of substrate of 0.63 eV, against a bar of 0.40 and 1.31 for predicting no change", "least_change_taken_as_resolved": "0.65 eV"}, "hole barrier": {"bar": "missed, with an error in a change of substrate of 0.80 eV, against a bar of 0.40 and 1.71 for predicting no change", "least_change_taken_as_resolved": "0.8 eV"}}, "failed": {"a barrier's change between two metals on one substrate": "an error of 0.44 eV, against a bar of 0.40 and 0.38 for predicting no change", "work of separation": "an error in a change of 1.04 J/m², against a bar of 0.45 and 0.54 for predicting no change"}}, "known_limit": "Against measurements of liquid metals on crystals with a gap, this method's works of separation did worse than predicting no change. They are those of ideal, clean faces, and can be many times the measured ones, above all on diamond, SiC and nitrides. Our DFT code often warns that a k-mesh, which is shifted off Γ, lacks the crystal's symmetry. For 107 bulk crystals with that warning, the HSE06 gaps were within 0.1 eV of VASP's. Its effect on the slabs is untested.", "warnings": ["Nothing tests how far the two crystals would react in time, or whether this interface could be grown. Other faces, endings or oxygen contents can give very different values."], "caution": "Some of these results are doubtful; see the notes after them.", "substrate": {"formula": "HfO2", "space_group": "Fm-3m", "lattice_lengths_A": [5.038, 5.038, 5.038], "face": "(111)", "cells_in_the_ending": 1, "outer_planes_before_relaxing": "O, Hf at 0.7 Å, O at 1.5 Å, O at 2.9 Å", "on_the_relaxed_bare_face": "each element's outermost atom lies at a depth of 0.0 Å for O and 0.8 Å for Hf", "hse06_gap_eV": 5.43, "r2scan_rvv10_gap_without_spin_orbit_coupling_eV": 4.29, "spin_orbit_coupling_included": true, "bare_ionisation_energy_eV": 7.87, "bare_electron_affinity_eV": 2.44}, "film": {"formula": "ZrSiSe", "space_group": "P4/nmm", "lattice_lengths_A": [3.61, 3.61, 8.538], "face": "(001)", "cells_in_the_ending": 1, "outer_planes_before_relaxing": "Se, Zr at 1.0 Å", "on_the_relaxed_bare_face": "each element's outermost atom lies at a depth of 0.0 Å for Se, 1.1 Å for Zr and 3.3 Å for Si", "note": "The lattice lengths are the unstrained crystal's, and the bare levels the strained film's.", "bare_work_function_eV": 4.92}, "fit": "5 cells of ZrSiSe(001) on 6 of HfO₂(111), with [100] along [10-1], in 65.9 Å² and 186 atoms; the film is strained by +2.6% and −1.3% in the plane and −0.8% along its normal", "values": {"electron_barrier_eV": 2.44, "hole_barrier_eV": 2.99, "work_of_separation_J_per_m2": 0.34, "shortest_distance_across_A": 3.08, "interface_dipole_eV": 0.04}, "standard_errors": {}, "definitions": {"electron_barrier_eV": "The substrate's conduction edge less the Fermi level.", "hole_barrier_eV": "The Fermi level less the substrate's valence edge.", "work_of_separation_J_per_m2": "The energy to part the interface into two relaxed slabs, with the film still strained.", "shortest_distance_across_A": "The shortest distance between an atom of the substrate and one of the film.", "interface_dipole_eV": "How far joining raises the film's levels against the substrate's, from where a common vacuum level puts them."}, "search": ["the learned potential PET-MAD, with D3's dispersion, relaxed 32 placings, and has a work of separation of 0.40 J/m² for this one", "HfO₂ ends, before relaxing and in one cell of its face, in O, Hf at 0.7 Å, O at 1.5 Å, O at 2.9 Å", "ZrSiSe ends, before relaxing and in one cell of its face, in Se, Zr at 1.0 Å"], "other_endings": [], "bonding": "shortest distance across 3.08 Å (Se–O, the film's atom first); contacts within 1.17 times their covalent radii and 0.7 Å of both atoms' shortest: none", "structure": {"cell_A": [[3.562, 0.0, 0.0], [0.0, 18.511, 0.0], [0.0, 0.0, 50.4]], "symbols": "O Hf O O Hf O O Hf O O Hf O O Hf O O Hf O O Hf O O Hf O O Hf O O Hf O O Hf O O Hf O O Hf O O Hf O O Hf O O Hf O O Hf O O Hf O O Hf O O Hf O O Hf O O Hf O O Hf O O Hf O O Hf O O Hf O O Hf O O Hf O O Hf O O Hf O O Hf O O Hf O O Hf O O Hf O O Hf O O Hf O O Hf O O Hf O O Hf O O Hf O O Hf O O Hf O Se Zr Si Si Zr Se Se Zr Si Si Zr Se Se Zr Si Si Zr Se Se Zr Si Si Zr Se Se Zr Si Si Zr Se Se Zr Si Si Zr Se Se Zr Si Si Zr Se Se Zr Si Si Zr Se Se Zr Si Si Zr Se Se Zr Si Si Zr Se", "substrate_atoms": 126, "positions_from_the_learned_potential_A": [[0.0, 2.06, 6.82], [3.56, 18.5, 7.62], [1.78, 1.03, 8.35], [0.0, 18.51, 9.76], [1.78, 1.03, 10.5], [3.56, 2.06, 11.22], [1.78, 1.03, 12.69], [0.0, 2.06, 13.42], [-0.0, 0.0, 14.15], [0.0, 2.06, 15.6], [-0.0, 0.0, 16.33], [1.78, 1.03, 17.06], [-0.0, 0.0, 18.51], [1.78, 1.03, 19.24], [0.0, 2.06, 19.96], [1.78, 1.06, 21.44], [3.56, 2.06, 22.13], [3.56, 18.47, 22.85], [0.01, 2.01, 24.24], [3.56, 0.02, 24.98], [1.8, 1.09, 25.83], [1.78, 5.14, 6.82], [1.78, 3.08, 7.62], [0.0, 4.11, 8.35], [1.78, 3.08, 9.76], [3.56, 4.11, 10.5], [1.78, 5.14, 11.22], [3.56, 4.11, 12.69], [1.78, 5.14, 13.42], [1.78, 3.09, 14.15], [1.78, 5.14, 15.6], [1.78, 3.09, 16.33], [3.56, 4.11, 17.06], [1.78, 3.09, 18.51], [-0.0, 4.11, 19.24], [1.78, 5.14, 19.96], [0.0, 4.1, 21.41], [1.78, 5.14, 22.15], [1.79, 3.14, 22.91], [1.78, 5.2, 24.35], [1.78, 3.06, 25.01], [3.55, 4.03, 25.77], [0.0, 8.23, 6.82], [3.56, 6.16, 7.62], [1.78, 7.2, 8.35], [0.0, 6.17, 9.76], [1.78, 7.2, 10.5], [3.56, 8.23, 11.22], [1.78, 7.2, 12.69], [0.0, 8.23, 13.42], [-0.0, 6.17, 14.15], [0.0, 8.23, 15.6], [-0.0, 6.17, 16.33], [1.78, 7.2, 17.06], [-0.0, 6.17, 18.51], [1.78, 7.2, 19.24], [0.0, 8.23, 19.96], [1.78, 7.25, 21.47], [3.56, 8.24, 22.16], [3.56, 6.13, 22.88], [0.01, 8.16, 24.3], [3.55, 6.17, 25.02], [1.8, 7.23, 25.91], [1.78, 11.31, 6.82], [1.78, 9.25, 7.62], [0.0, 10.28, 8.35], [1.78, 9.25, 9.76], [3.56, 10.28, 10.5], [1.78, 11.31, 11.22], [3.56, 10.28, 12.69], [1.78, 11.31, 13.42], [1.78, 9.26, 14.15], [1.78, 11.31, 15.6], [1.78, 9.26, 16.33], [3.56, 10.28, 17.06], [1.78, 9.26, 18.51], [3.56, 10.28, 19.24], [1.78, 11.31, 19.96], [3.56, 10.26, 21.43], [1.78, 11.31, 22.18], [1.78, 9.32, 22.97], [1.77, 11.41, 24.4], [1.77, 9.24, 25.08], [3.54, 10.23, 25.82], [0.0, 14.4, 6.82], [3.56, 12.33, 7.62], [1.78, 13.37, 8.35], [0.0, 12.34, 9.76], [1.78, 13.37, 10.5], [3.56, 14.4, 11.22], [1.78, 13.37, 12.69], [0.0, 14.4, 13.42], [-0.0, 12.34, 14.15], [0.0, 14.4, 15.6], [-0.0, 12.34, 16.33], [1.78, 13.37, 17.06], [-0.0, 12.34, 18.51], [1.78, 13.37, 19.24], [0.0, 14.4, 19.96], [1.78, 13.39, 21.46], [0.0, 14.4, 22.15], [3.56, 12.29, 22.9], [0.02, 14.35, 24.28], [3.54, 12.37, 25.06], [1.82, 13.49, 25.91], [1.78, 17.48, 6.82], [1.78, 15.42, 7.62], [0.0, 16.45, 8.35], [1.78, 15.42, 9.76], [3.56, 16.45, 10.5], [1.78, 17.48, 11.22], [3.56, 16.45, 12.69], [1.78, 17.48, 13.42], [1.78, 15.43, 14.15], [1.78, 17.48, 15.6], [1.78, 15.43, 16.33], [3.56, 16.45, 17.06], [1.78, 15.43, 18.51], [-0.0, 16.45, 19.24], [1.78, 17.48, 19.96], [0.0, 16.42, 21.42], [1.78, 17.47, 22.15], [1.79, 15.46, 22.93], [1.78, 17.55, 24.32], [1.78, 15.43, 25.03], [3.55, 16.45, 25.76], [2.25, 6.76, 43.58], [0.47, 4.91, 42.46], [0.47, 6.76, 40.33], [2.25, 4.91, 40.31], [2.25, 6.76, 38.17], [0.47, 4.91, 37.15], [2.25, 6.76, 35.02], [0.47, 4.91, 34.0], [0.47, 6.76, 31.87], [2.25, 4.92, 31.85], [2.26, 6.77, 29.72], [0.48, 4.94, 28.65], [2.25, 3.06, 43.58], [0.47, 1.21, 42.46], [0.47, 3.06, 40.33], [2.25, 1.2, 40.31], [2.25, 3.06, 38.17], [0.47, 1.21, 37.15], [2.25, 3.06, 35.02], [0.47, 1.21, 34.0], [0.47, 3.06, 31.87], [2.25, 1.21, 31.86], [2.25, 3.06, 29.72], [0.45, 1.2, 28.64], [2.25, 17.87, 43.58], [0.47, 16.01, 42.46], [0.47, 17.87, 40.33], [2.25, 16.01, 40.31], [2.25, 17.87, 38.17], [0.47, 16.01, 37.15], [2.25, 17.87, 35.02], [0.47, 16.01, 34.0], [0.47, 17.86, 31.88], [2.25, 16.01, 31.86], [2.25, 17.87, 29.74], [0.5, 16.0, 28.68], [2.25, 14.16, 43.58], [0.47, 12.31, 42.46], [0.47, 14.16, 40.33], [2.25, 12.31, 40.31], [2.25, 14.16, 38.17], [0.47, 12.31, 37.15], [2.25, 14.16, 35.02], [0.47, 12.31, 34.0], [0.47, 14.16, 31.87], [2.25, 12.31, 31.85], [2.26, 14.15, 29.72], [0.45, 12.29, 28.6], [2.25, 10.46, 43.58], [0.47, 8.61, 42.46], [0.47, 10.46, 40.33], [2.25, 8.61, 40.31], [2.25, 10.46, 38.17], [0.47, 8.61, 37.15], [2.25, 10.46, 35.02], [0.47, 8.61, 34.0], [0.47, 10.46, 31.87], [2.25, 8.61, 31.86], [2.25, 10.46, 29.72], [0.48, 8.63, 28.63]], "relaxed_positions_A": [[0.0, 2.06, 6.82], [3.56, 18.5, 7.62], [1.78, 1.03, 8.35], [0.0, 18.51, 9.76], [1.78, 1.03, 10.5], [3.56, 2.06, 11.22], [1.78, 1.03, 12.69], [0.0, 2.06, 13.42], [0.0, 0.0, 14.15], [0.0, 2.06, 15.6], [0.0, 0.0, 16.33], [1.78, 1.03, 17.06], [0.0, 0.0, 18.51], [1.78, 1.03, 19.24], [0.0, 2.06, 19.96], [1.78, 1.06, 21.44], [3.56, 2.07, 22.14], [3.56, 18.47, 22.85], [0.01, 2.0, 24.24], [3.55, 0.02, 24.99], [1.8, 1.08, 25.82], [1.78, 5.14, 6.82], [1.78, 3.08, 7.62], [0.0, 4.11, 8.35], [1.78, 3.08, 9.76], [3.56, 4.11, 10.5], [1.78, 5.14, 11.22], [3.56, 4.11, 12.69], [1.78, 5.14, 13.42], [1.78, 3.09, 14.15], [1.78, 5.14, 15.6], [1.78, 3.09, 16.33], [3.56, 4.11, 17.06], [1.78, 3.09, 18.51], [0.0, 4.11, 19.24], [1.78, 5.14, 19.96], [0.0, 4.09, 21.41], [1.78, 5.14, 22.17], [1.79, 3.14, 22.92], [1.78, 5.21, 24.34], [1.78, 3.06, 25.02], [3.55, 4.04, 25.76], [0.0, 8.23, 6.82], [3.56, 6.16, 7.62], [1.78, 7.2, 8.35], [0.0, 6.17, 9.76], [1.78, 7.2, 10.5], [3.56, 8.23, 11.22], [1.78, 7.2, 12.69], [0.0, 8.23, 13.42], [0.0, 6.17, 14.15], [0.0, 8.23, 15.6], [0.0, 6.17, 16.33], [1.78, 7.2, 17.06], [0.0, 6.17, 18.51], [1.78, 7.2, 19.24], [0.0, 8.23, 19.96], [1.78, 7.24, 21.46], [3.56, 8.24, 22.17], [3.56, 6.13, 22.87], [0.01, 8.16, 24.29], [3.55, 6.17, 25.03], [1.8, 7.24, 25.89], [1.78, 11.31, 6.82], [1.78, 9.25, 7.62], [0.0, 10.28, 8.35], [1.78, 9.25, 9.76], [3.56, 10.28, 10.5], [1.78, 11.31, 11.22], [3.56, 10.28, 12.69], [1.78, 11.31, 13.42], [1.78, 9.26, 14.15], [1.78, 11.31, 15.6], [1.78, 9.26, 16.33], [3.56, 10.28, 17.06], [1.78, 9.26, 18.51], [3.56, 10.28, 19.24], [1.78, 11.31, 19.96], [3.56, 10.25, 21.42], [1.78, 11.31, 22.19], [1.78, 9.31, 22.97], [1.78, 11.41, 24.39], [1.78, 9.23, 25.08], [3.55, 10.23, 25.8], [0.0, 14.4, 6.82], [3.56, 12.33, 7.62], [1.78, 13.37, 8.35], [0.0, 12.34, 9.76], [1.78, 13.37, 10.5], [3.56, 14.4, 11.22], [1.78, 13.37, 12.69], [0.0, 14.4, 13.42], [0.0, 12.34, 14.15], [0.0, 14.4, 15.6], [0.0, 12.34, 16.33], [1.78, 13.37, 17.06], [0.0, 12.34, 18.51], [1.78, 13.37, 19.24], [0.0, 14.4, 19.96], [1.78, 13.39, 21.46], [0.0, 14.4, 22.16], [3.56, 12.29, 22.89], [0.01, 14.34, 24.28], [3.55, 12.37, 25.07], [1.81, 13.48, 25.9], [1.78, 17.48, 6.82], [1.78, 15.42, 7.62], [0.0, 16.45, 8.35], [1.78, 15.42, 9.76], [3.56, 16.45, 10.5], [1.78, 17.48, 11.22], [3.56, 16.45, 12.69], [1.78, 17.48, 13.42], [1.78, 15.43, 14.15], [1.78, 17.48, 15.6], [1.78, 15.43, 16.33], [3.56, 16.45, 17.06], [1.78, 15.43, 18.51], [0.0, 16.45, 19.24], [1.78, 17.48, 19.96], [0.0, 16.42, 21.41], [1.78, 17.48, 22.16], [1.79, 15.46, 22.93], [1.78, 17.55, 24.31], [1.79, 15.42, 25.04], [3.55, 16.44, 25.74], [2.24, 6.76, 43.69], [0.46, 4.91, 42.57], [0.46, 6.76, 40.44], [2.24, 4.91, 40.42], [2.24, 6.76, 38.28], [0.46, 4.91, 37.26], [2.24, 6.76, 35.14], [0.46, 4.91, 34.12], [0.47, 6.77, 31.97], [2.25, 4.91, 31.96], [2.25, 6.77, 29.82], [0.48, 4.93, 28.73], [2.24, 3.06, 43.69], [0.46, 1.21, 42.57], [0.46, 3.06, 40.44], [2.24, 1.21, 40.42], [2.24, 3.06, 38.28], [0.46, 1.21, 37.26], [2.24, 3.06, 35.14], [0.46, 1.21, 34.12], [0.46, 3.06, 31.97], [2.24, 1.21, 31.96], [2.24, 3.06, 29.83], [0.44, 1.21, 28.73], [2.24, 17.87, 43.69], [0.46, 16.02, 42.57], [0.46, 17.87, 40.44], [2.24, 16.01, 40.42], [2.24, 17.87, 38.28], [0.46, 16.01, 37.26], [2.24, 17.87, 35.14], [0.46, 16.02, 34.12], [0.46, 17.86, 31.98], [2.25, 16.01, 31.96], [2.24, 17.87, 29.83], [0.49, 16.0, 28.75], [2.24, 14.17, 43.69], [0.46, 12.31, 42.57], [0.46, 14.16, 40.44], [2.24, 12.31, 40.42], [2.24, 14.16, 38.28], [0.46, 12.31, 37.26], [2.24, 14.16, 35.14], [0.46, 12.31, 34.12], [0.46, 14.16, 31.97], [2.24, 12.31, 31.95], [2.25, 14.15, 29.81], [0.44, 12.29, 28.68], [2.24, 10.46, 43.69], [0.46, 8.61, 42.57], [0.46, 10.46, 40.44], [2.24, 8.61, 40.42], [2.24, 10.46, 38.28], [0.46, 8.61, 37.26], [2.24, 10.46, 35.14], [0.46, 8.61, 34.12], [0.46, 10.46, 31.97], [2.25, 8.61, 31.96], [2.24, 10.46, 29.82], [0.47, 8.62, 28.72]], "largest_force_eV_per_A": 0.079}, "notes_on_the_results": {"warnings": ["ZrSiSe has few states at its Fermi level, which its faces, strain or doping can therefore move, and it's calculated without spin–orbit coupling."]}, "run_times": ["structure search with the learned potential PET-MAD and D3 (186 atoms): 299 s on 16 vCPUs (Intel Xeon).", "r²SCAN+rVV10 potentials and edges of a bulk crystal in our DFT code (3 atoms): 7 s on 16 vCPUs (Intel Xeon).", "HSE06 band edges of a bulk crystal in our DFT code (3 atoms): 8 s on 16 vCPUs (Intel Xeon).", "r²SCAN+rVV10 relaxation of a slab in our DFT code, 3 runs (60 to 186 atoms): 69 to 1,890 s each on 16 vCPUs (AMD EPYC, Intel Xeon).", "r²SCAN+rVV10 single point of a slab in our DFT code (186 atoms): 349 s on 60 vCPUs (AMD EPYC).", "r²SCAN+rVV10 single point of a slab in our DFT code, 2 runs (60 to 126 atoms): 87 to 273 s each on 16 vCPUs (AMD EPYC)."]}